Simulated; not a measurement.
{"formula": "Nb3AsP6O24", "space_group": "R3", "property": "surface energy and band edges", "of": {"face": "(0 1 -1 5)", "terminations": ["PO2, with PO2 at 0.28 Å and O at 0.69 Å beneath it as cut", "2 O, with O at 0.32 Å beneath it as cut"]}, "method": {"name": "r²SCAN on a slab", "program": "dft"}, "notes": ["The cut breaks 3.2 Nb–O (1.95 to 2.01 Å), 3.2 P–O (1.54 to 1.55 Å) and 1.6 As–O (2.21 Å) bonds per nm², for the two new faces together.", "The slab's two sides differ, so its energy and stress are their means, and any pair of numbers is in the order of the terminations.", "The slab is bare and stoichiometric. A learned potential (PET-OMat) chose its cut.", "The remaining notes are on the crystal's structure and ground state.", "The gap in r²SCAN is typically 20 to 30% too narrow, by our tests."], "caution": "Some of these results are doubtful; see the notes after them.", "structure": {"cell": {"a": 8.66, "c": 22.363}, "sites": [["Nb", "3a", 0, 0, 0], ["Nb", "3a", 0, 0, 0.2161], ["Nb", "3a", 0, 0, 0.4956], ["As", "3a", 0, 0, 0.7098], ["P", "9b", 0.0089, 0.7293, 0.1059], ["P", "9b", 0.0543, 0.3866, 0.2735], ["O", "9b", 0.0207, 0.1952, 0.5493], ["O", "9b", 0.02, 0.8307, 0.1639], ["O", "9b", 0.069, 0.8625, 0.053], ["O", "9b", 0.0799, 0.8396, 0.7645], ["O", "9b", 0.1456, 0.4718, 0.9299], ["O", "9b", 0.1565, 0.6788, 0.113], ["O", "9b", 0.1797, 0.4495, 0.6199], ["O", "9b", 0.1858, 0.4516, 0.3247]], "relaxed_in": "r²SCAN", "starting_structure": "a guess, made by putting other elements into another crystal's structure, and relaxing or resizing it with learned potentials", "slab": {"atoms": 170, "thickness_A": 19.2, "surface_cell": {"a": 8.66, "b": 15.18, "gamma": 73.4}}}, "values": {"mean_surface_energy_J_per_m2": null, "ionisation_energy_eV": null, "electron_affinity_eV": null}, "ground_state": {"method": "r²SCAN", "program": "dft", "energy_above_hull_meV_per_atom": 0, "magnetic_order": "none"}, "notes_on_the_results": {"notes": ["As cut, the slab has an electric field inside, from a polar cut or from charge that passes between its sides, and it wasn't relaxed. Another termination of this face needn't have one. Such a field tilts a slab's levels, and makes its energy depend on its thickness. So its figures are unreliable, and none is given as a value."], "on_the_method": {"known_error": "None applies, since it gives no value."}}, "run_times": {"this_property": ["The learned potential PET-OMat, first guess at the structure, which DFT may not use (34 atoms): 11 s on 4 vCPUs (Intel Xeon).", "The learned potential PET-OMat, screening and relaxations of candidate slabs, 6 runs: from 2.9 min (at most 128 atoms, 1 face) to 13 min (at most 128 atoms, 9 faces) on 16 vCPUs, summing to 40 min.", "r²SCAN single point, 20 runs: from 18 s (68 atoms, 9 k-points, cell with vacuum) to 12 min (170 atoms, 35 k-points, cell with vacuum) on 16 vCPUs, summing to 73 min.", "r²SCAN single point, 5 runs (34 atoms): from 39 s to 58 s (both of those: 36 k-points) on 4 vCPUs (AMD EPYC), summing to 4.2 min.", "r²SCAN relaxation in a fixed cell, 3 runs (cell with vacuum): from 30 s (68 atoms, 4 k-points, 8 steps) to 1.9 min (102 atoms, 25 k-points, 8 steps) on 16 vCPUs (AMD EPYC), summing to 2.9 min.", "r²SCAN single point with band energies (102 atoms, 49 k-points, bands at 8 k-points, cell with vacuum): 2.5 min on 16 vCPUs (AMD EPYC).", "r²SCAN single point with band energies, 2 runs (34 atoms, bands at 1 k-point): 18 s (16 k-points) and 23 s (25 k-points) on 4 vCPUs (AMD EPYC).", "HSE06 single point with band energies (34 atoms, 25 k-points, bands at 2 k-points): 77 s on 16 vCPUs (AMD EPYC).", "HSE06 single point (68 atoms, 9 k-points, cell with vacuum): 2.4 min on 16 vCPUs (AMD EPYC).", "Together these used 33 vCPU-hours.", "These runs were for 6 cuts of its faces together."]}}